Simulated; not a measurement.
{"formula": "Y10PtIn3", "space_group": "P6_3/mmc", "property": "orbital make-up of the electronic states", "method": {"name": "r²SCAN, with Löwdin's projections of the states", "program": "our DFT code", "known_error": "In our tests on 61 crystals, our DFT code and VASP agreed within 0.05 eV on a centre and 1 point on a share nine times in ten, but another choice of orbitals often changes a share by 10 to 60% of itself, and typically moves a centre by 0.1 eV, or by 0.3 for an early metal's d and 0.7 for a metal's p."}, "notes": ["Our DFT code projects the states on free atoms' orbitals, made orthogonal by Löwdin's method, and our own script averages over energy, so counts and shares are approximate.", "A shell's centre is the mean energy of the middle 80% of its filled states, over all its element's atoms, and its marks are the means around their 10% and 90% points. Its count includes its share of the bonds, so a formally empty shell has one too.", "Energies are from the Fermi level, and states are counted down to −12 eV, or −17 for Y 4d, In 5s and In 5p. A shell may have gaps between its marks, so its centre is a mean and needn't be a level. Weight in a distant band can pull a mark far out, and the centre too.", "Densities of states are of both spins, and are converged to about 5%, except beside narrow peaks and in dips. Those at the Fermi level are averaged over about 0.1 eV, so beside a steep edge they take in its tail.", "The rest of the states lies in shells that aren't named, such as most elements' outer s, or in no orbital, as between the atoms. Most metals' empty p shells aren't projected on, so their neighbours' counts and shares take in part of that weight.", "The d shell of Y is wide enough to take in part of the neighbours' states, so its weight in the filled states and at the Fermi level can be too high.", "These states are calculated without spin–orbit coupling, which would split In 5p and Pt 5d."], "caution": "The crystal's structure or ground state is in some doubt; see the notes after the results.", "values": {"filled_shells": {"Y 4d": {"electrons_per_atom": 2.0, "centre_eV": -1.37, "lower_mark_eV": -4.2, "upper_mark_eV": -0.3}, "Pt 5d": {"electrons_per_atom": 8.9, "centre_eV": -3.99, "lower_mark_eV": -4.2, "upper_mark_eV": -3.6}, "In 5s": {"electrons_per_atom": 1.2, "centre_eV": -5.78, "lower_mark_eV": -7.0, "upper_mark_eV": -3.4}, "In 5p": {"electrons_per_atom": 2.6, "centre_eV": -1.84, "lower_mark_eV": -3.8, "upper_mark_eV": -0.5}}, "states_at_the_fermi_level_per_eV_per_atom": 0.64, "mean_states_per_eV_per_atom_in_ranges_from_the_fermi_level": {"−1.5 to 0 eV": 0.88, "−0.3 to 0 eV": 0.6, "0 to 0.3 eV": 0.96, "0 to 1.5 eV": 1.1}, "shares_at_the_fermi_level_percent": {"Y 4d": 78, "In 5p": 10, "Pt 5d": 1, "the rest": 10}, "states_at_the_fermi_level_per_eV_per_atom_of_its_element": {"Y 4d": 0.7, "Pt 5d": 0.087, "In 5s": 0.014, "In 5p": 0.31}}, "structure": {"cell": {"a": 9.924, "c": 9.622}, "sites": [["Y", "2a", 0, 0, 0], ["Y", "6h", 0.5427, 0.0854, 0.25], ["Y", "12k", 0.2079, 0.4158, 0.0613], ["Pt", "2c", "1/3", "2/3", 0.25], ["In", "6h", 0.8793, 0.7586, 0.25]], "relaxed_in": "r²SCAN", "starting_structure": "a guess, made by putting other elements into another crystal's structure, and relaxing or resizing it with learned potentials"}, "ground_state": {"method": "r²SCAN", "program": "our DFT code", "energy_above_hull_meV_per_atom": 8, "magnetic_order": "ferromagnetic", "kind_of_order_is_decided_in_this_method": false}, "notes_on_the_results": {"notes": ["Within 1.5 eV of the Fermi level the density of states, per eV and atom and averaged over about 0.1 eV, is highest (1.39) at +1.20 eV. Within 1.5 eV of the Fermi level it is lowest (0.50) at −0.10 eV.", "The remaining notes are on the crystal's structure and ground state.", "The magnetic order is undecided, since the lowest states are too close to rank with confidence. DFT often gives a metal weak moments that the real one lacks, so this one's may not be real."]}, "run_times": {"this_property": ["Our DFT code, r²SCAN single point with density of states (28 atoms, 4×4×4 k-mesh, 448-point k-mesh for the density of states, spin-polarised): 3.0 min on 16 vCPUs (Intel Xeon)."]}}